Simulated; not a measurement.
{"formula": "La12Ga9Ge11", "space_group": "Amm2", "property": "Bader charges", "method": {"name": "r²SCAN, with Bader's analysis of the density", "program": "our DFT code", "known_error": "In our tests on over 100 crystals, our DFT code's and VASP's mean charges of an element differed by 0.01 e in the median, and by about 0.3 e at most, in perchlorates, where our DFT code's match a calculation with all the electrons."}, "notes": ["Sites are numbered by element in the order of the structure's list, and are given only where an element's atoms differ by 0.05 e or more.", "A Bader charge is not an oxidation state: in a salt it's usually smaller, and in an alloy it also counts how the atoms share the space.", "Our own script averages the atoms' charges, and gives any maximum of the density on a bond between two like atoms of a non-metal or metalloid to those atoms.", "Electrons between the atoms, as in an electride, count as an atom's unless the density has a maximum there."], "structure": {"cell": {"a": 19.539, "b": 9.901, "c": 8}, "sites": [["La", "2a", 0, 0, 0], ["La", "2b", 0.5, 0, 0.0061], ["La", "4c", 0.2492, 0, 0.6951], ["La", "8f", 0.1253, 0.2039, 0.3484], ["La", "8f", 0.3749, 0.2026, 0.3505], ["Ga", "2a", 0, 0, 0.397], ["Ga", "4c", 0.0919, 0, 0.6508], ["Ga", "4c", 0.1555, 0, 0.0425], ["Ga", "4c", 0.3445, 0, 0.0412], ["Ga", "4c", 0.405, 0, 0.6598], ["Ge", "2b", 0.5, 0, 0.4039], ["Ge", "4c", 0.2499, 0, 0.2974], ["Ge", "4d", 0, 0.1945, 0.6325], ["Ge", "4e", 0.5, 0.1918, 0.637], ["Ge", "8f", 0.2499, 0.1923, 0.0638]], "relaxed_in": "r²SCAN", "starting_structure": "a guess, made by putting other elements into another crystal's structure, and relaxing or resizing it with learned potentials"}, "values": {"mean_charges_e": {"La": 1.38, "Ga": -0.59, "Ge": -1.02}, "charges_of_unlike_sites_e": {"Ge1": -0.84, "Ge2": -0.84, "Ge3": -1.15, "Ge4": -1.07, "Ge5": -1.07}, "mean_basin_volumes_Å3": {"La": 23.7, "Ga": 22.7, "Ge": 25.9}}, "ground_state": {"method": "r²SCAN", "program": "our DFT code", "energy_above_hull_meV_per_atom": 16, "magnetic_order": "none"}, "run_times": {"this_property": ["Our DFT code, r²SCAN single point with Bader charges (32 atoms, 120 k-points): 3.0 min on 16 vCPUs (Intel Xeon)."]}}